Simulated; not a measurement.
{"formula": "FrSnSb", "space_group": "P6_3mc", "property": "Bader charges", "method": {"name": "r²SCAN+rVV10, with Bader's analysis of the density", "program": "our DFT code", "known_error": "In our tests on over 100 crystals, our DFT code's and VASP's mean charges of an element differed by 0.01 e in the median, and by about 0.3 e at most, in perchlorates, where our DFT code's match a calculation with all the electrons."}, "notes": ["A Bader charge is not an oxidation state: in a salt it's usually smaller, and in an alloy it also counts how the atoms share the space.", "Our own script averages the atoms' charges, and gives any maximum of the density on a bond between two like atoms of a non-metal or metalloid to those atoms.", "The values leave out spin–orbit coupling.", "The remaining notes are on the crystal's structure and ground state.", "Nearly all the compounds of Fr from which the hull is built are copies of like elements' compounds, so a missing competing phase is likelier than usual.", "The ground state's two gaps alone don't show whether spin–orbit coupling has inverted the bands.", "With spin–orbit coupling a gap in r²SCAN+rVV10 is usually too narrow, unless the bands are inverted, so it needn't be nearer the real one than the gap without."], "caution": "The crystal's structure or ground state is in some doubt; see the notes after the results.", "structure": {"cell": {"a": 4.473, "c": 14.483}, "sites": [["Fr", "2b", "1/3", "2/3", 0], ["Sn", "2a", 0, 0, 0.2091], ["Sb", "2b", "1/3", "2/3", 0.3042]], "relaxed_in": "r²SCAN+rVV10", "starting_structure": "a guess, made by putting other elements into another crystal's structure, with its cell estimated from like compounds, by learned potentials and a fit to DFT's volumes"}, "values": {"mean_charges_e": {"Fr": 0.68, "Sn": 0.01, "Sb": -0.69}, "mean_basin_volumes_Å3": {"Fr": 45.1, "Sn": 38.2, "Sb": 42.2}}, "ground_state": {"method": "r²SCAN+rVV10", "program": "our DFT code", "energy_above_hull_meV_per_atom": 0, "magnetic_order": "none"}, "notes_on_the_results": {"notes": ["The remaining notes are on the crystal's structure and ground state.", "In r²SCAN+rVV10, a gap as narrow as this crystal's is often half the real one, or less."]}, "run_times": {"this_property": ["Our DFT code, r²SCAN+rVV10 single point with Bader charges (6 atoms, 243 k-points): 59 s on 4 vCPUs (Intel Xeon)."]}}